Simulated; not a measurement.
{"film": "amorphous In–Ga–Zn oxide (In:Ga:Zn = 2:2:1)", "defect": "one added Cl", "series": "Added Cl atoms in amorphous In–Ga–Zn oxide (In:Ga:Zn = 2:2:1), from site to site", "method": "Plane-wave PAW DFT in our DFT code, at the one k-point (¼, ¼, ¼) and at the film's own fixed lattice. r²SCAN found the structures, with the middle of a smooth cutoff at 330 eV in the searches and then at 540 eV. HSE06, DD-PBE0 and HISS are single points at those structures, at 510 eV. DD-PBE0 has 1/ε∞ = 0.278 of exact exchange, by the film's calculated ε∞, and HISS is a double range-separated hybrid. An even number of electrons was relaxed without spin, and then tested for a lower magnetic state in r²SCAN, but not in the hybrids. \"HSE06, relaxed\" is no single point, but has each structure converged again in HSE06. At each charge DFT relaxed starting structures about the site. Where a first round of those gave a form of the wanted sort, with an even number of electrons, a learned potential proposed more. The lowest form of that sort was taken, which needn't be the lowest in the cell. Where hops were searched, it then settled, step by step, into any lower minimum that it reaches with its charge kept, either over less than 0.2 eV or, if that minimum is no hop away, by a way no higher than its lowest hop. The film wasn't annealed about it. Only the ion Cl⁻ was searched, between the film's atoms or in the place of an O that it pushes out. The first starts lay within about 3.5 Å of the chosen O, and were followed wherever they relaxed to. A hop moves the defect by over 1.5 Å, or changes which anions are bonded to each other. It keeps its charge all the way, and in r²SCAN has a barrier back of at least 0.15 eV. Ways on which the charge leaves for a band weren't aimed at, and don't count. A move of under 2.5 Å counts only if the ion both loses a metal and gains one. Changing places with an O was hardly searched. A hop may only cross the void that it's in, and leaving that can take several times as much, so the lowest doesn't show how mobile it is. A hop's barrier is r²SCAN's highest saddle over the start, with no zero-point energy or correction for images. Where it has several, those within 0.1 eV of that one were tested too, and some lower ones, as where its prefactor is large. Its rate adds the waiting time over any of them that lengthens the wait by a quarter or more in some method. An untested one may still be the slowest. A rate is along that one way, and counts no time in any minimum but the start. A hop's end may fall further. A single hop may be undone, so these aren't the activation energies of diffusion. Climbing-image nudged elastic bands (NEBs) ran towards the likeliest neighbouring minima. A saddle was sought at each hump, and any that converged was relaxed down both sides, until saddles, or NEBs with no hump, joined the two ends, or a few rounds had run. The lowest hops found are given, with each sort of end in turn. Rates are from harmonic transition-state theory with quantum modes and no thermal expansion, times Skodje and Truhlar's tunnelling factor for a parabolic barrier. A prefactor is one saddle's rate divided by exp(−barrier/kT), so it includes the zero-point energy, which the barrier leaves out. Every method's rate has r²SCAN's prefactor, in which any other mode within 15 cm⁻¹ of zero counts as 15. The modes are the whole cell's, at the lower cutoff. Structures and charges are r²SCAN's. A way that was still unjoined after a few rounds of NEBs was dropped, unless those put it under every joined hop, in which case more were run. In, Ga and Zn count as bonded to O, F or N within 2.65, 2.35 and 2.5 Å, and to Cl within 0.35 more. Two anions are bonded within 2.1 Å, or 2.3 with Cl. A metal's count of O leaves out an added O₂. Its bond to O is broken or made if it passes that length by 0.15 Å on both sides.", "film's_making": "The film is modelled by 8 cubic, periodic and stoichiometric cells of 168 atoms, with no surface and no hydrogen of their own. A learned potential cooled each from a melt, at 10 K/ps from 1,900 to 700 K, at no pressure. r²SCAN relaxed the cells to zero pressure, though a cube keeps a shear stress of about 1 GPa, and aged them: it put a vacancy (neutral, and +2) or a proton at each O, or a hydride beside each metal atom, relaxed, undid that and relaxed again, and kept any form that was over 0.04 eV lower with no O–O or metal–metal bond. A wider search can still find lower ones. A sputtered or ALD film isn't made so, and its structure may differ.", "known_errors": "At 14 sites of seven such defects in two compositions, r²SCAN's search was repeated with about twice the starts and paths. Two, of F and Cl in an O's place, found lower starts and hadn't ended. Of the others' 14 lowest barriers, eight stayed within 0.05 eV, and six fell, by 3 to 23%, so a lower hop is often missed. Converged again in cells four times as large, in r²SCAN at the lower cutoff, 13 barriers moved by 0.06 eV (root mean square; 4% of their mean), and one of them by about 20%. Another, which moves 26 atoms, didn't converge there. At the same structures, 94 r²SCAN barriers, none of them O₂'s, differed in VASP by 0.05 eV (root mean square; 4% of their mean), and the oxide ion's by 9%. Against the RPA at the same structures, 131 barriers of F, Cl, N₂ and the oxide ion differed by 8% in r²SCAN, 4% in HSE06, 5% in DD-PBE0 and 14% in HISS (root mean squares, over their mean of 1.3 eV). These defects' prefactors weren't tested, and nor was the harmonic approximation.", "lab_check": "We know of no measured barrier or rate that is surely this defect's, so these values are unchecked.", "cell": {"atoms": "In28 Ga28 Zn14 O98", "side_Å": 12.84, "film's_density_g/cm³": 5.88}, "site": "cell 3, site 73, an O that was chosen at random, apart from its cell's others", "charges": [{"charge": "−1", "start": {"it_is": "a chloride ion", "its_anions": [{"atom": "Cl", "its_metals_(and_how_many_O_each_has)": "In at 2.41 Å (4 O), Zn at 2.54 Å (4 O), In at 2.75 Å (5 O), In at 2.80 Å (5 O)", "Bader_charge_e": -0.64}]}, "search": "21 relaxations at neighbouring places, 22 NEBs and 22 saddles, some of which may be the same", "hops": [{"hop": "Cl moves to another place", "its_move_Å": 2.07, "its_metals": {"kept": "In", "lost": "In2Zn", "gained": "InGa2"}, "saddles_on_the_way": 3, "at_the_highest": "a rearrangement on the way", "film's_change": {"furthest_move": "O by 2.86 Å", "move_over_0.5_Å": "7 O, 1 Cl, 2 Ga and 3 In", "bonds_broken": "5 In–O, 2 Ga–O and 1 Zn–O", "bonds_made": "5 In–O, 3 Ga–O and 1 Zn–O"}, "saddle": {"its_unstable_mode_moves_most": "O", "its_anions": [{"atom": "Cl", "its_metals_(and_how_many_O_each_has)": "Ga at 2.56 Å (4 O), In at 2.62 Å (5 O), Ga at 2.67 Å (5 O), Zn at 2.69 Å (5 O)", "Bader_charge_e": -0.7}], "moving_O's_metals": "Ga at 1.92 Å (4 O), In at 2.12 Å (5 O), In at 2.17 Å (6 O)", "atoms_within_3.5_Å_of_the_moving_O_xyz": "O 0.00 0.00 0.00; Ga -1.30 0.90 -1.09; In 1.02 -1.76 -0.62; In 0.45 1.65 1.33; O -1.74 1.78 0.51; Ga 1.73 1.31 -1.50; O 2.34 1.29 0.24; Cl -1.37 -1.59 -1.69; O 0.02 1.56 -2.25; O 1.76 -0.40 -2.35; O -1.41 -0.07 2.61; O 1.33 0.02 2.66; O 0.14 -2.71 1.24; In -1.71 -1.83 1.66; O 2.74 -1.82 0.61", "imaginary_wavenumber_cm⁻¹": 71}, "end": {"it_is": "a chloride ion", "its_anions": [{"atom": "Cl", "its_metals_(and_how_many_O_each_has)": "Ga at 2.43 Å (4 O), Ga at 2.50 Å (5 O), In at 2.70 Å (5 O), In at 2.80 Å (4 O)", "Bader_charge_e": -0.66}]}, "end_over_the_start_eV": {"r²SCAN": 0.43, "HSE06": 0.48, "DD-PBE0": 0.51, "HISS": 0.62, "HSE06, relaxed": 0.5}, "barrier_eV": {"r²SCAN": 0.7, "HSE06": 0.74, "DD-PBE0": 0.75, "HISS": 0.81, "HSE06, relaxed": 0.76}, "barrier's_range_across_methods": {"eV": 0.11, "percent_of_their_mean": 14}, "zero-point_change_eV": -0.04, "rates": {"100 °C": {"prefactor_THz": 10.0, "log10_of_the_rate_per_second": {"r²SCAN": 3.5, "HSE06": 3.1, "DD-PBE0": 2.8, "HISS": 2.0, "HSE06, relaxed": 2.7}, "range_in_decades": 1.5}, "250 °C": {"prefactor_THz": 8.6, "log10_of_the_rate_per_second": {"r²SCAN": 6.2, "HSE06": 5.9, "DD-PBE0": 5.7, "HISS": 5.1, "HSE06, relaxed": 5.6}, "range_in_decades": 1.0}, "400 °C": {"prefactor_THz": 8.1, "log10_of_the_rate_per_second": {"r²SCAN": 7.6, "HSE06": 7.4, "DD-PBE0": 7.3, "HISS": 6.8, "HSE06, relaxed": 7.2}, "range_in_decades": 0.8}}, "notes": ["Much of the cell rearranges on the way, so its barrier and prefactor may depend strongly on the cell's size."]}, {"hop": "Cl changes places with an O", "its_move_Å": 2.77, "its_metals": {"kept": "In2Zn", "lost": "In", "gained": "InZn"}, "saddles_on_the_way": 5, "at_the_highest": "a rearrangement on the way", "film's_change": {"furthest_move": "O by 2.91 Å", "move_over_0.5_Å": "7 O, 1 Cl, 3 Zn, 3 In and 1 Ga", "bonds_broken": "3 In–O, 2 Ga–O and 4 Zn–O", "bonds_made": "6 In–O, 1 Ga–O and 1 Zn–O"}, "saddle": {"its_unstable_mode_moves_most": "O", "its_anions": [{"atom": "Cl", "its_metals_(and_how_many_O_each_has)": "Ga at 2.40 Å (4 O), In at 2.52 Å (5 O), In at 2.65 Å (6 O), Zn at 2.70 Å (4 O), In at 2.98 Å (5 O)", "Bader_charge_e": -0.67}], "moving_O's_metals": "Zn at 1.95 Å (5 O), In at 2.14 Å (5 O), In at 2.25 Å (6 O)", "atoms_within_3.5_Å_of_the_moving_O_xyz": "O 0.00 0.00 0.00; Zn -1.84 -0.51 -0.38; In 0.28 1.83 1.07; In 1.49 -1.67 0.27; Zn -0.91 -0.95 2.35; Cl 2.65 0.65 -0.29; In 0.63 0.17 -2.83; O -0.10 -2.57 1.63; O -1.39 -0.63 -2.66; O -0.50 0.86 2.90; O -2.69 -0.20 1.52; O 1.49 -1.62 -2.20; O -1.72 -2.48 -0.78; O -1.72 2.53 1.01; O 2.33 -1.22 2.15", "imaginary_wavenumber_cm⁻¹": 61}, "end": {"it_is": "a chloride ion", "its_anions": [{"atom": "Cl", "its_metals_(and_how_many_O_each_has)": "Zn at 2.45 Å (4 O), Zn at 2.56 Å (4 O), In at 2.68 Å (5 O), In at 2.78 Å (5 O), In at 2.79 Å (5 O)", "Bader_charge_e": -0.68}]}, "end_over_the_start_eV": {"r²SCAN": -0.37, "HSE06": -0.48, "DD-PBE0": -0.53, "HISS": -0.75, "HSE06, relaxed": -0.47}, "barrier_eV": {"r²SCAN": 0.93, "HSE06": 0.92, "DD-PBE0": 0.92, "HISS": 0.92, "HSE06, relaxed": 0.93}, "barrier's_range_across_methods": {"eV": 0.02, "percent_of_their_mean": 2}, "zero-point_change_eV": -0.01, "other_saddles_that_slow_it": [{"over_r²SCAN's_highest_eV": {"r²SCAN": -0.01, "HSE06": -0.01, "DD-PBE0": -0.02, "HISS": -0.07}, "imaginary_wavenumber_cm⁻¹": 37, "zero-point_change_eV": 0.02, "prefactor_THz": {"100 °C": 1.7, "250 °C": 2.0, "400 °C": 2.2}}, {"over_r²SCAN's_highest_eV": {"r²SCAN": -0.03, "HSE06": -0.12, "DD-PBE0": -0.14, "HISS": -0.24}, "imaginary_wavenumber_cm⁻¹": 51, "zero-point_change_eV": 0.04, "prefactor_THz": {"100 °C": 0.23, "250 °C": 0.29, "400 °C": 0.32}}, {"over_r²SCAN's_highest_eV": {"r²SCAN": -0.04, "HSE06": -0.1, "DD-PBE0": -0.12, "HISS": -0.19}, "imaginary_wavenumber_cm⁻¹": 39, "zero-point_change_eV": 0.03, "prefactor_THz": {"100 °C": 0.72, "250 °C": 0.87, "400 °C": 0.95}}], "rates": {"100 °C": {"prefactor_THz": 4.5, "log10_of_the_rate_per_second": {"r²SCAN": -1.0, "HSE06": -0.4, "DD-PBE0": -0.3, "HISS": 0.1, "HSE06, relaxed": -0.5}, "range_in_decades": 1.1}, "250 °C": {"prefactor_THz": 4.7, "log10_of_the_rate_per_second": {"r²SCAN": 2.6, "HSE06": 3.1, "DD-PBE0": 3.2, "HISS": 3.6, "HSE06, relaxed": 3.0}, "range_in_decades": 1.0}, "400 °C": {"prefactor_THz": 4.8, "log10_of_the_rate_per_second": {"r²SCAN": 4.6, "HSE06": 5.0, "DD-PBE0": 5.1, "HISS": 5.5, "HSE06, relaxed": 4.9}, "range_in_decades": 0.9}}, "notes": ["Its rates count the other saddles given too, while the barrier and the prefactor beside them are those of r²SCAN's highest alone. A height over it is from single points at both saddles, as the search left them, with spin tested only at a narrow gap. Relaxed HSE06 takes HSE06's.", "Much of the cell rearranges on the way, so its barrier and prefactor may depend strongly on the cell's size."]}], "barriers_of_the_other_hops_that_were_found,_in_r²SCAN_at_the_lower_cutoff_eV": [1.55, 1.89, 3.19], "notes": ["r²SCAN's search also met a minimum 1.20 eV under the start, with the defect 4.6 Å away and 11 of the atoms moved by over 0.5 Å."]}], "note_on_the_runs": "A run of rough relaxations has up to four, with the time of all and the steps of the longest.", "run_times": ["rough r²SCAN relaxations of a search, in our DFT code, 6 runs (169 atoms): 545 to 2,398 s each on 4 vCPUs (AMD EPYC, Intel Xeon).", "rough r²SCAN bands, with their saddles and descents, in our DFT code, 22 runs (169 atoms): 322 to 10,104 s each on 4 vCPUs (AMD EPYC, AMD EPYC 9755, Intel Xeon).", "r²SCAN saddle search and single point, in our DFT code, 2 runs (169 atoms): 239 to 278 s each on 8 vCPUs (AMD EPYC, AMD EPYC 9755).", "single points in HSE06, DD-PBE0, HISS, with the search for lower states, in our DFT code, 4 runs (169 atoms): 42 to 54 s each on one H100.", "HSE06 saddle search and single point, in our DFT code, 2 runs (169 atoms): 28 to 32 s each on one H100.", "r²SCAN relaxation and single point, in our DFT code, 2 runs (169 atoms): 211 to 235 s each on 8 vCPUs (AMD EPYC, AMD EPYC 9755).", "HSE06 relaxation and single point, in our DFT code, 2 runs (169 atoms): 24 to 25 s each on one H100.", "the whole cell's rough r²SCAN force constants, by finite differences, in our DFT code, 6 runs (169 atoms): 186 to 229 s each on one H100.", "single points in r²SCAN, HSE06, DD-PBE0, HISS, with the search for lower states, in our DFT code, 4 runs (169 atoms): 52 to 93 s each on one H100."]}